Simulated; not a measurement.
{"property": "wetting of a surface by a metal: the energies of its first pseudomorphic layers", "metal": "Nb", "substrate": "bare MgO(100)", "series": ["Whole layers on bare MgO(100), by the metal", "Whole layers of Nb, by the substrate"], "slab": "The slab was cut from the bulk crystal, with 3 planes, of which the lowest is held. Its back is bare and relaxed. Its cell has 6 atoms.", "method": "Plane-wave PAW DFT, with a dipole correction, a 16×16 k-mesh shifted off Γ and 0.15 eV of Gaussian smearing, from which the energies are extrapolated to none. r²SCAN+rVV10 (cutoff 570 eV) chose the structures. PBEsol (510 eV) and rev-vdW-DF2 (510 eV) relaxed those again wherever they give a value, with no wider search. All are on r²SCAN+rVV10's lattice. In the DFT code each final energy had a search for lower electronic states with collinear spins, which doesn't try every magnetic order. There is no spin–orbit, zero-point or thermal term, and no vibrations were calculated. The free atom is in each method's lowest state, which needn't be the real atom's.", "search": "Each layer has one atom in the face's smallest cell. It was relaxed from several symmetric places on each of the lowest stacks so far. Each method then relaxed the best again from a shifted start with no symmetry, while the other places may be saddles. The face's smallest cell allows nothing with a longer period, such as a slightly denser or looser layer, a dislocation, a ripple, or an alloy or antiferromagnetic order within a layer, any of which could lie lower. The clean face is unreconstructed too, which favours wetting where the real one reconstructs.", "definitions": "A layer's energy is the best stack's with it less the best without it, for each atom, over the unstrained bulk metal. If the first is negative, a whole layer is lower than large islands on this bare surface, so the metal wets it in equilibrium. If it's positive, this pseudomorphic layer alone doesn't wet.", "known_errors": "This method missed our own mark against measurements. In r²SCAN+rVV10 the first layer's sign gave the observed growth in 29 of 35 pairs, and wrongly said 'wets' in 1 and 'does not wet' in 5, while guessing that metals alone are wetted gets 29. Most of the latter misses are cobalt's. Real growth needn't be in equilibrium, and no nitride or carbide was among those pairs. On twelve of their own faces, metals' layers, which should be zero, were within 0.04 eV of it (about 1% of their cohesive energies). The smallest cell can hold a layer that isn't stable. ", "doubts": ["Some of these results are doubtful; see the notes after them."], "layers'_energies_over_the_bulk_metal_eV": {"layer 1": {"r²SCAN+rVV10": 2.11, "PBEsol": 2.14, "rev-vdW-DF2": 2.08}, "layer 2": {"r²SCAN+rVV10": -0.04, "PBEsol": -0.06, "rev-vdW-DF2": -0.06}, "layer 3": {"r²SCAN+rVV10": 0.29, "PBEsol": 0.29, "rev-vdW-DF2": 0.29}}, "agreement_on_the_sign": {"layer 1": "all 3 methods agree", "layer 2": "too close to tell, as a value is within 0.04 eV of zero", "layer 3": "all 3 methods agree"}, "first_layer's_change_of_the_surface_energy_J_per_m2": {"r²SCAN+rVV10": 3.85, "PBEsol": 3.9, "rev-vdW-DF2": 3.79}, "first_layer's_binding_against_free_atoms_eV": {"r²SCAN+rVV10": 4.65, "PBEsol": 5.56, "rev-vdW-DF2": 5.26}, "free_atom's_unpaired_electrons": {"r²SCAN+rVV10": 5.0, "PBEsol": 5.0, "rev-vdW-DF2": 5.0}, "bulk_metal_cohesive_energy_eV": {"r²SCAN+rVV10": 6.76, "PBEsol": 7.7, "rev-vdW-DF2": 7.34}, "in_r²SCAN+rVV10": {"surface_cell_ang": [[2.966, 0.0], [0.0, 2.966]], "bulk_metal": "bcc, with a = 3.294 Å", "principal_strains_of_the_layers_percent": {"against its own bcc (100)": [-9.9, -9.9], "against fcc (100) at the same volume per atom": [1.1, 1.1]}, "clean_slab": {"highest_filled_and_lowest_empty_level_on_the_mesh_from_the_vacuum_eV": [-5.48, -1.31]}, "with 1 layer": {"neighbours_beneath_from_the_first_layer_up": ["1 O at 2.23 Å, and straight above O at a depth of 2.23 Å"], "top_layer's_other_places_over_this_one_eV": {"2 O at 2.98 Å and 2 Mg at 2.99 Å": 1.2, "1 Mg at 3.46 Å and 4 O at 4.03 Å, and straight above Mg at a depth of 3.46 Å": 1.4}, "bader_charges_from_the_first_layer_up_e": [-0.05], "Hirshfeld_moments_from_the_first_layer_up_muB": [0.49], "top_layer's_d_band_centre_within_-10_to_8_eV_of_the_Fermi_level_eV": 0.64, "work_function_eV": 4.6, "atoms_ang": ["O 0.000 0.000 2.000", "Mg 1.483 1.483 2.040", "Mg 0.000 0.000 4.114", "O 1.483 1.483 4.126", "Mg 1.483 1.483 6.247", "O 0.000 0.000 6.200", "Nb 0.000 0.000 8.431"]}, "with 2 layers": {"neighbours_beneath_from_the_first_layer_up": ["1 O at 2.39 Å, and straight above O at a depth of 2.39 Å", "1 Nb at 2.51 Å and 2 Nb at 2.92 Å"], "bader_charges_from_the_first_layer_up_e": [0.04, -0.05], "Hirshfeld_moments_from_the_first_layer_up_muB": [0.0, 0.0], "top_layer's_d_band_centre_within_-10_to_8_eV_of_the_Fermi_level_eV": 0.69, "work_function_eV": 4.28, "atoms_ang": ["O 0.000 0.000 2.000", "Mg 1.483 1.483 2.040", "Mg 0.000 0.000 4.115", "O 1.483 1.483 4.126", "Mg 1.486 1.486 6.237", "O 0.000 0.000 6.209", "Nb 0.050 0.051 8.595", "Nb 1.913 1.914 10.555"]}, "with 3 layers": {"neighbours_beneath_from_the_first_layer_up": ["1 O at 2.32 Å, and straight above O at a depth of 2.32 Å", "1 Nb at 2.78 Å and 2 Nb at 3.03 Å", "1 Nb at 2.53 Å and 2 Nb at 2.91 Å"], "bader_charges_from_the_first_layer_up_e": [-0.05, 0.12, -0.09], "Hirshfeld_moments_from_the_first_layer_up_muB": [0.0, 0.0, 0.0], "top_layer's_d_band_centre_within_-10_to_8_eV_of_the_Fermi_level_eV": 0.78, "work_function_eV": 4.37, "atoms_ang": ["O 0.000 0.000 2.000", "Mg 1.483 1.483 2.040", "Mg 0.000 0.001 4.116", "O 1.484 1.484 4.127", "Mg 1.486 1.486 6.241", "O 0.001 0.002 6.207", "Nb 0.025 0.025 8.524", "Nb 1.756 1.758 10.684", "Nb 3.585 3.588 12.636"]}}, "notes_on_the_results": {"doubts": ["The program questioned the state or energy of the free atom in PBEsol (fractionally_occupied_shell) and the free atom in rev-vdW-DF2 (fractionally_occupied_shell)."]}, "run_times": ["r²SCAN+rVV10 relaxation of a clean slab (6 atoms): 30 s on 16 vCPUs (AMD EPYC).", "r²SCAN+rVV10 relaxation of whole layers, with the search for lower states, in the DFT code, 13 runs (7 to 9 atoms): 131 to 329 s each on 8 vCPUs (AMD EPYC).", "r²SCAN+rVV10 relaxation of whole layers from a shifted start, with no symmetry, in the DFT code, 7 runs (7 to 9 atoms): 71 to 308 s each on 8 vCPUs (AMD EPYC).", "PBEsol relaxation of a clean slab (6 atoms): 5 s on 16 vCPUs (AMD EPYC).", "PBEsol relaxation of whole layers, with the search for lower states, in the DFT code, 3 runs (7 to 9 atoms): 41 to 83 s each on 8 vCPUs (AMD EPYC).", "PBEsol relaxation of whole layers from a shifted start, with no symmetry, in the DFT code, 3 runs (7 to 9 atoms): 24 to 77 s each on 8 vCPUs (AMD EPYC).", "rev-vdW-DF2 relaxation of a clean slab (6 atoms): 7 s on 16 vCPUs (AMD EPYC).", "rev-vdW-DF2 relaxation of whole layers, with the search for lower states, in the DFT code, 3 runs (7 to 9 atoms): 52 to 106 s each on 8 vCPUs (AMD EPYC).", "rev-vdW-DF2 relaxation of whole layers from a shifted start, with no symmetry, in the DFT code, 3 runs (7 to 9 atoms): 35 to 61 s each on 8 vCPUs (AMD EPYC).", "r²SCAN+rVV10 single point of a clean slab, with the search for lower states, in the DFT code (6 atoms): 23 s on 16 vCPUs (AMD EPYC).", "r²SCAN+rVV10 states of a free atom in the DFT code (1 atoms): 95 s on 8 vCPUs (AMD EPYC).", "r²SCAN+rVV10 relaxation of a bulk metal in the DFT code (1 atoms): 14 s on 8 vCPUs (AMD EPYC).", "PBEsol single point of a clean slab, with the search for lower states, in the DFT code (6 atoms): 16 s on 16 vCPUs (AMD EPYC).", "PBEsol states of a free atom in the DFT code (1 atoms): 17 s on 8 vCPUs (AMD EPYC).", "PBEsol relaxation of a bulk metal in the DFT code (1 atoms): 14 s on 8 vCPUs (AMD EPYC).", "rev-vdW-DF2 single point of a clean slab, with the search for lower states, in the DFT code (6 atoms): 17 s on 16 vCPUs (AMD EPYC).", "rev-vdW-DF2 states of a free atom in the DFT code (1 atoms): 48 s on 8 vCPUs (AMD EPYC).", "rev-vdW-DF2 relaxation of a bulk metal in the DFT code (1 atoms): 13 s on 8 vCPUs (AMD EPYC)."]}